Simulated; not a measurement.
{"formula": "RaEuTa2O7", "space_group": "Immm", "property": "magnetic ground state among collinear orders", "method": {"name": "r²SCAN", "program": "dft", "known_error": "On compounds whose moments are Eu's in our tests, it told rightly whether a magnet has a net moment or is an antiferromagnet in 40 of 65, gave a net moment to 25 of the 51 antiferromagnets, and gave moments to all 6 that have no magnetic order."}, "notes": ["The moments are spins alone, and a site's is that within a sphere whose radius is about 0.4 of its atom's shortest bond.", "A label such as Eu1 counts that element's sites, in the structure's order.", "The values with spin–orbit coupling rest on a further run, with no atom moved and the spins started along c. All the others leave it out.", "Nearly all the compounds of Ra from which the hull is built are copies of like elements' compounds, so a missing competing phase is likelier than usual.", "r²SCAN can make the volume of a compound of divalent Eu 5% too small.", "r²SCAN can choose the wrong magnetic order in a metal."], "caution": "Some of these results are doubtful; see the notes after them.", "values": {"magnetic_order": "antiferromagnetic", "kind_of_order_is_decided_in_this_method": false, "net_moment_μB_per_formula_unit": 0.0, "site_moments_μB": {"Eu1": [6.62, -6.62], "Eu2": [6.63, -6.63]}, "with_spin_orbit": {"sizes_of_spin_moments_μB": {"Eu": 6.58}}, "without_it_on_the_same_k_points": {"sizes_of_spin_moments_μB": {"Eu": 6.62}}, "list_of_orders": [{"order": "the ground state's order (spins opposed in all of the Eu1–Eu2 pairs at 3.93 Å, all of the Eu1–Eu1 pairs at 4.00 Å, none of the Eu1–Eu2 pairs at 5.61 Å and half at 10.52 Å)", "energy_meV_per_magnetic_atom": -4.2}, {"order": "spins opposed in half of the Eu1–Eu2 pairs at 3.93 Å, all of the Eu1–Eu1 pairs at 4.00 Å, half of the Eu1–Eu2 pairs at 5.61 Å and half at 10.52 Å", "energy_meV_per_magnetic_atom": -3.1}, {"order": "spins opposed in all of the Eu1–Eu2 pairs at 3.93 Å, none of the Eu1–Eu1 pairs at 4.00 Å, all of the Eu1–Eu2 pairs at 5.61 Å and none at 10.52 Å", "energy_meV_per_magnetic_atom": -2.4}, {"order": "parallel spins", "energy_meV_per_magnetic_atom": 0}]}, "structure": {"cell": {"a": 4.002, "b": 7.86, "c": 20.651}, "sites": [["Ra", "4i", 0, 0, 0.2383], ["Eu", "2a", 0, 0, 0], ["Eu", "2d", 0.5, 0, 0.5], ["Ta", "8l", 0, 0.2512, 0.3998], ["O", "4h", 0, 0.2069, 0.5], ["O", "4i", 0, 0, 0.3904], ["O", "4j", 0.5, 0, 0.0757], ["O", "8l", 0, 0.2475, 0.0884], ["O", "8l", 0, 0.2953, 0.3112]], "relaxed_in": "r²SCAN", "starting_structure": "a guess, made by putting other elements into another crystal's structure, with its cell estimated from like compounds, by learned potentials and a fit to DFT's volumes"}, "ground_state": {"method": "r²SCAN", "program": "dft", "energy_above_hull_meV_per_atom": 0}, "notes_on_the_results": {"notes": ["By their coarse meshes of k-points, the list's energies can be several meV off.", "The magnetic order is undecided, since the lowest states are too close to rank with confidence. One of them has a net moment of 6.8 μB per formula unit, and the values are for another. Spins are opposed in all of the Eu1–Eu2 pairs at 3.93 Å and in all of the Eu1–Eu1 pairs at 4.00 Å. The pairs that O bridges at over 140° are Eu–O–Eu at 5.61 Å (170°), all parallel.", "This is the lowest state found from 15 collinear starts. The list's distances and energies, per Eu, are from rougher runs with fewer k-points, on the structure relaxed from parallel spins. With the full k-points, and relaxed only where that promised a gain, this state lies 3.4 meV per Eu below parallel spins. Relaxing this order promised next to no gain, so its structure is the one to which the parallel start relaxed. The list leaves out further states, from −2.3 up.", "r²SCAN puts europium's filled 4f states too high, which often closes a gap. In that functional the crystal's electrons nearly fill whole bands, so the real one may well be a semiconductor."]}}